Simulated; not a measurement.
{"formula": "Ra2SrPoO6", "space_group": "R-3", "property": "Bader charges", "method": {"name": "r²SCAN, with Bader's analysis of the density", "program": "our DFT code", "known_error": "In our tests on over 100 crystals, our DFT code's and VASP's mean charges of an element differed by 0.01 e in the median, and by about 0.3 e at most, in perchlorates, where our DFT code's match a calculation with all the electrons."}, "notes": ["A Bader charge is not an oxidation state: in a salt it's usually smaller, and in an alloy it also counts how the atoms share the space.", "Our own script averages the atoms' charges, and gives any maximum of the density on a bond between two like atoms of a non-metal or metalloid to those atoms.", "The values leave out spin–orbit coupling.", "The remaining notes are on the crystal's structure and ground state.", "Nearly all the compounds of Po and Ra from which the hull is built are copies of like elements' compounds, so a missing competing phase is likelier than usual."], "caution": "The crystal's structure or ground state is in some doubt; see the notes after the results.", "values": {"mean_charges_e": {"Ra": 1.63, "Sr": 1.6, "Po": 2.98, "O": -1.31}, "mean_basin_volumes_Å3": {"Ra": 27.7, "Sr": 15.4, "Po": 11.4, "O": 15.3}}, "structure": {"cell": {"a": 6.293, "c": 15.25}, "sites": [["Ra", "6c", 0, 0, 0.2509], ["Sr", "3a", 0, 0, 0], ["Po", "3b", 0, 0, 0.5], ["O", "18f", 0.03, 0.4736, 0.244]], "relaxed_in": "r²SCAN", "starting_structure": "a guess, made by putting other elements into another crystal's structure, with its cell estimated from like compounds, by learned potentials and a fit to DFT's volumes"}, "ground_state": {"method": "r²SCAN", "program": "our DFT code", "energy_above_hull_meV_per_atom": 0, "magnetic_order": "none"}, "notes_on_the_results": {"notes": ["The remaining notes are on the crystal's structure and ground state.", "Spin–orbit coupling narrows the gap in r²SCAN little, if at all. In our tests on such compounds of Pb, Bi or Po, that gap was typically 20 to 30% narrower than HSE06's, which may itself be too wide."]}, "run_times": {"this_property": ["Our DFT code, r²SCAN single point with Bader charges (10 atoms, 6×6×6 k-mesh): 35 s on 4 vCPUs (Intel Xeon)."]}}